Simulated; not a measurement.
{"formula": "SnTaTe2", "space_group": "P6_3/mmc", "property": "plasma frequency and Fermi velocity", "method": {"name": "r²SCAN+rVV10", "program": "The DFT code and BoltzTraP2 26.3.1", "known_error": "In our tests on 28 metals, its plasma frequencies missed the measured ones by 13% in the median and were mostly too high, most of all in the magnets Fe and FeSn, at 1.7 and 2.6 times the measured."}, "notes": ["BoltzTraP2 interpolated the bands from 9010 irreducible k-points. The sums over the Fermi surface are at 300 K, without spin–orbit coupling. The plasma frequency is Drude's, unscreened. All electrons are taken to have one mean free path λ, which isn't calculated. Correlations that make electrons heavier are left out."], "structure": {"cell": {"a": 3.612, "c": 19.801}, "sites": [["Sn", "2a", 0, 0, 0], ["Ta", "2c", "1/3", "2/3", 0.25], ["Te", "4e", 0, 0, 0.1582]], "relaxed_in": "r²SCAN+rVV10", "starting_structure": "a guess, made by putting other elements into another crystal's structure, and relaxing or resizing it with learned potentials"}, "values": {"plasma_frequency_eV": 3.52, "rms_fermi_velocity_1e5_m_per_s": 5.18, "resistivity_times_mean_free_path_1e-16_ohm_m2": 25.1, "lowest_plasma_frequency_eV": 1.96, "highest_plasma_frequency_eV": 4.08, "resistivity_times_mean_free_path_along_best_axis_1e-16_ohm_m2": 20.1, "resistivity_times_mean_free_path_along_worst_axis_1e-16_ohm_m2": 49.7}, "ground_state": {"method": "r²SCAN+rVV10", "program": "dft", "energy_above_hull_meV_per_atom": 110, "magnetic_order": "none"}, "notes_on_the_results": {"notes": ["The plasma frequency is 4.08 eV in the ab plane and 1.96 along c, with a root mean square of 3.52. On their own k-mesh, these sums have 0.49 states per eV and atom at the Fermi level.", "The resistivity times λ is 20.1 × 10⁻¹⁶ Ω m² in the ab plane and 49.7 along c, with a harmonic mean of 25.1."]}, "run_times": {"this_property": ["r²SCAN+rVV10 single point with band energies (8 atoms, 242 k-points, bands at 42 k-points): 9 s on 4 vCPUs (AMD EPYC).", "r²SCAN+rVV10 single point with band energies, 17 runs (8 atoms, 242 k-points): from 7 s (bands at 111 k-points) to 47 s (bands at 320 k-points) on 16 vCPUs, summing to 5.2 min.", "BoltzTraP2, band interpolation and Boltzmann transport, 5 runs (8 atoms, 6 bands): from 10 s (195 irreducible k-points) to 25 s (1,404 irreducible k-points) on 4 vCPUs (AMD EPYC), summing to 75 s.", "BoltzTraP2, band interpolation and Boltzmann transport, 2 runs (8 atoms, 6 bands): 65 s (3,192 irreducible k-points) and 11 min (9,010 irreducible k-points) on 32 vCPUs.", "Together these used 7.7 vCPU-hours."]}}